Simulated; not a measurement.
{"series": "Ordered monolayers: R = butyl; bare tetragonal SrTiO₃(001), TiO₂-ended; 4.95 molecules per nm²", "what_changes": "the head", "about": "These values are gathered from the members' own records, and the series may have further members that aren't given here. A pair of members is compared in the methods that have both. The methods disagree on it if two put it in opposite orders, each by more than any stated margin, and it's otherwise too close to tell if one is within that margin. Signs are counted likewise. A percentage is null where the mean size is within the margin. Agreement between methods doesn't show that they're right.", "quantities": [{"quantity": "the energy of the equation, per molecule, in eV", "methods_and_checks": ["Plane-wave PAW DFT in VASP 6.6.1, at 0 K with no vibrations. rev-vdW-DF2 relaxed the structures, and r²SCAN+rVV10, optB88-vdW and BEEF-vdW are single points on those. These calculations missed our marks against measured monolayers, as their changes of work function are off by 69 to 87%, mostly too negative, and their energies are unchecked. A second, harder search of 55 random layers found a packing over 0.1 eV lower for 3 of them, by up to 0.3 eV (16%). It moved their changes of work function, which depend strongly on the packing, by about 0.14 eV (12%) on average, and by up to 1.6 eV."], "members": [{"member": "R–COOH → RCOO* + H*", "rev-vdW-DF2": -1.98, "r²SCAN+rVV10": -2.19, "optB88-vdW": -2.23, "BEEF-vdW": -1.62}, {"member": "R–NH₂ → RNH₂*", "rev-vdW-DF2": -1.29, "r²SCAN+rVV10": -1.41, "optB88-vdW": -1.49, "BEEF-vdW": -1.0}, {"member": "R–OH → RO* + H*", "note": "Protons moved as it relaxed. In each cell the molecules have given 2 to the face, where by the equation they give 3. The values are of the relaxed structure.", "rev-vdW-DF2": -1.59, "r²SCAN+rVV10": -1.74, "optB88-vdW": -1.8, "BEEF-vdW": -1.3}, {"member": "R–PO(OH)₂ → RPO₃H* + H*", "note": "A proton has passed between the cell's heads, which hold 0 and 1 and 2 acidic H, so the equation gives only their average form.", "rev-vdW-DF2": -2.68, "r²SCAN+rVV10": -2.97, "optB88-vdW": -2.97, "BEEF-vdW": -2.09}, {"member": "R–SH → RS* + H*", "note": "Protons moved as it relaxed. In each cell the molecules have given 2 to the face, where by the equation they give 3. The values are of the relaxed structure.", "rev-vdW-DF2": -1.32, "r²SCAN+rVV10": -1.45, "optB88-vdW": -1.52, "BEEF-vdW": -0.98}, {"member": "R–SO₃H → RSO₃* + H*", "rev-vdW-DF2": -2.27, "r²SCAN+rVV10": -2.56, "optB88-vdW": -2.57, "BEEF-vdW": -1.8}], "agreement": {"margin": 0.1, "all methods": {"on_each_member's_sign": {"agree": 6, "disagree": 0}, "on_each_pair's_order": {"agree": 14, "disagree": 0, "too_close_to_tell": 1}}, "r²SCAN+rVV10 against rev-vdW-DF2": {"on_each_member's_sign": {"agree": 6, "disagree": 0}, "on_each_pair's_order": {"agree": 14, "disagree": 0, "too_close_to_tell": 1}, "mean_difference": -0.198, "mean_absolute_difference_as_percent_of_the_mean_size": 10.7, "mean_absolute_difference_in_changes_between_members_as_percent_of_their_mean_size": 13.6}, "optB88-vdW against rev-vdW-DF2": {"on_each_member's_sign": {"agree": 6, "disagree": 0}, "on_each_pair's_order": {"agree": 14, "disagree": 0, "too_close_to_tell": 1}, "mean_difference": -0.242, "mean_absolute_difference_as_percent_of_the_mean_size": 13.0, "mean_absolute_difference_in_changes_between_members_as_percent_of_their_mean_size": 7.9}, "BEEF-vdW against rev-vdW-DF2": {"on_each_member's_sign": {"agree": 6, "disagree": 0}, "on_each_pair's_order": {"agree": 14, "disagree": 0, "too_close_to_tell": 1}, "mean_difference": 0.39, "mean_absolute_difference_as_percent_of_the_mean_size": 21.0, "mean_absolute_difference_in_changes_between_members_as_percent_of_their_mean_size": 20.2}}}, {"quantity": "the change of work function, in eV", "methods_and_checks": ["Plane-wave PAW DFT in VASP 6.6.1, at 0 K with no vibrations. rev-vdW-DF2 relaxed the structures, and r²SCAN+rVV10, optB88-vdW and BEEF-vdW are single points on those. These calculations missed our marks against measured monolayers, as their changes of work function are off by 69 to 87%, mostly too negative, and their energies are unchecked. A second, harder search of 55 random layers found a packing over 0.1 eV lower for 3 of them, by up to 0.3 eV (16%). It moved their changes of work function, which depend strongly on the packing, by about 0.14 eV (12%) on average, and by up to 1.6 eV."], "members": [{"member": "R–COOH → RCOO* + H*", "rev-vdW-DF2": -0.71, "r²SCAN+rVV10": -0.63, "optB88-vdW": -0.7, "BEEF-vdW": -0.61}, {"member": "R–NH₂ → RNH₂*", "rev-vdW-DF2": -2.85, "r²SCAN+rVV10": -2.86, "optB88-vdW": -2.86, "BEEF-vdW": -2.85}, {"member": "R–OH → RO* + H*", "note": "Protons moved as it relaxed. In each cell the molecules have given 2 to the face, where by the equation they give 3. The values are of the relaxed structure.", "rev-vdW-DF2": -1.27, "r²SCAN+rVV10": -1.17, "optB88-vdW": -1.26, "BEEF-vdW": -1.22}, {"member": "R–PO(OH)₂ → RPO₃H* + H*", "note": "A proton has passed between the cell's heads, which hold 0 and 1 and 2 acidic H, so the equation gives only their average form.", "rev-vdW-DF2": -0.83, "r²SCAN+rVV10": -0.72, "optB88-vdW": -0.82, "BEEF-vdW": -0.74}, {"member": "R–SH → RS* + H*", "note": "Protons moved as it relaxed. In each cell the molecules have given 2 to the face, where by the equation they give 3. The values are of the relaxed structure.", "rev-vdW-DF2": -0.27, "r²SCAN+rVV10": -0.14, "optB88-vdW": -0.27, "BEEF-vdW": -0.21}, {"member": "R–SO₃H → RSO₃* + H*", "rev-vdW-DF2": -0.47, "r²SCAN+rVV10": -0.33, "optB88-vdW": -0.46, "BEEF-vdW": -0.36}], "agreement": {"margin": 0.3, "all methods": {"on_each_member's_sign": {"agree": 5, "disagree": 0, "too_close_to_tell": 1}, "on_each_pair's_order": {"agree": 12, "disagree": 0, "too_close_to_tell": 3}}, "r²SCAN+rVV10 against rev-vdW-DF2": {"on_each_member's_sign": {"agree": 5, "disagree": 0, "too_close_to_tell": 1}, "on_each_pair's_order": {"agree": 12, "disagree": 0, "too_close_to_tell": 3}, "mean_difference": 0.0917, "mean_absolute_difference_as_percent_of_the_mean_size": 8.9, "mean_absolute_difference_in_changes_between_members_as_percent_of_their_mean_size": 5.9}, "optB88-vdW against rev-vdW-DF2": {"on_each_member's_sign": {"agree": 5, "disagree": 0, "too_close_to_tell": 1}, "on_each_pair's_order": {"agree": 12, "disagree": 0, "too_close_to_tell": 3}, "mean_difference": 0.005, "mean_absolute_difference_as_percent_of_the_mean_size": 0.8, "mean_absolute_difference_in_changes_between_members_as_percent_of_their_mean_size": 0.8}, "BEEF-vdW against rev-vdW-DF2": {"on_each_member's_sign": {"agree": 5, "disagree": 0, "too_close_to_tell": 1}, "on_each_pair's_order": {"agree": 12, "disagree": 0, "too_close_to_tell": 3}, "mean_difference": 0.0683, "mean_absolute_difference_as_percent_of_the_mean_size": 6.4, "mean_absolute_difference_in_changes_between_members_as_percent_of_their_mean_size": 4.7}}}]}